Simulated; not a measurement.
{"property": "how strain changes a point defect's energies", "host": "rutile SnO2", "formula": "SnO2", "defect": "Sc on a site of Sn", "symbol": "Sc_Sn", "method": "Plane-wave PAW DFT, in a supercell of 120 sites with one k-point away from Γ, Gaussian smearing of 0.01 eV and no symmetry, at 0 K and without vibrations, dispersion or spin–orbit coupling. Each charge starts from its own lowest site, structure and spin, which a search of many sites, rebonded shapes and random moves had found in r²SCAN and HSE06, without strain. HSE06 relaxed the atoms to 0.005 eV/Å without strain, and to 0.01 at each strain of the series. DD-r²SCAN, r²SCAN and HSEsol each moved the atoms again, without strain. Each method has its own lattice and elastic constants, and its cutoff's middle is 510 eV in HSE06, 570 eV in DD-r²SCAN, 570 eV in r²SCAN and 570 eV in HSEsol. DD-r²SCAN is a dielectric-dependent global hybrid on r²SCAN, whose 24.3% of exact exchange is the inverse of r²SCAN's optical permittivity. G₀W₀ gives only the slope of the host's gap, on r²SCAN's orbitals and lattice and among 4×4×4 k-points, and warned that its gap or screening isn't converged. Each relaxed cell was searched for lower electronic states, with an open shell's net spin held. A strained one starts from the unstrained structure and magnetic order, so another form may come lower under strain. Dipoles come from the stress less the perfect supercell's, averaged over the defect's own symmetry. Charged formation energies have Kumagai and Oba's correction, with r²SCAN's static permittivity and its slope in the strain. Their dipoles take the band edge's own slope, in place of the program's estimated offset.", "known_error": "Against measurements, and as a share of their mean size, HSE06 missed the volumes of 12 dopants in Si, Ge, GaAs and diamond by 20% on average, the pressure shifts of 16 levels in Si, Ge, GaAs and InP by 19%, and the traceless dipoles of 6 defects in Si and diamond by 26%, with every clear sign right. Most of those levels' shifts are largely the band's own. No other host was checked, and so no oxide or nitride.", "definitions": "Strain and stress are positive in tension. The conventional cell's a lies along x and its b in the plane of x and y, and tensors are listed as xx, yy, zz, yz, xz and xy. The elastic dipole is minus the formation energy's slope in the strain, with the atoms' chemical potentials fixed. The relaxation volume is that energy's slope in the pressure, where 1 Å³ is 6.24 meV/GPa. It's the crystal's change of volume at a fixed number of sites. An atom's listed neighbours are only its nearest, and may leave out bonds that are over about a tenth longer. A charged defect's values depend on where its electrons go, and have the Fermi level tied to the valence band's top unless they name the conduction band. Where a strain splits either edge, dipoles and slopes take its mean, while the series takes the highest valence state and the lowest conduction one. Under biaxial strain the crystal is a film on the named plane with a free face, and under uniaxial stress a bar along the named direction with free sides, both by linear elasticity. The values hold only for the printed form and its copies under the host's symmetry. Any form on an unlike site or along an unlike bond wasn't strained, though it can lie close in energy and have slopes of the other sign.", "notes": ["All the methods share a supercell and k-point that needn't have the host's symmetry. Where an unpaired electron has nearly equal orbitals to choose from, that can pick one or turn the dipole.", "r²SCAN has no value for the charge +1, since its spin was shared out differently.", "r²SCAN has no value for the charge 0, since its spin was shared out differently."], "host_crystal": {"space_group": "P4_2/mnm", "a_b_c_Å": {"HSE06": [4.755, 4.755, 3.188], "DD-r²SCAN": [4.721, 4.721, 3.172], "r²SCAN": [4.76, 4.76, 3.201], "HSEsol": [4.718, 4.718, 3.172]}, "volume_per_atom_Å3": {"HSE06": 12.01, "DD-r²SCAN": 11.78, "r²SCAN": 12.08, "HSEsol": 11.77}, "bulk_modulus_GPa": {"HSE06": 206, "DD-r²SCAN": 227, "r²SCAN": 203, "HSEsol": 220}, "elastic_constants_in_HSE06_GPa": {"C11": 259, "C12": 173, "C13": 155, "C33": 454, "C44": 101, "C66": 206}, "band_gap_eV": {"HSE06": 2.94, "DD-r²SCAN": 4.32, "r²SCAN": 1.78, "HSEsol": 3.08}, "gap_under_pressure_meV_per_GPa": {"HSE06": 55.0, "DD-r²SCAN": 53.7, "r²SCAN": 53.5, "HSEsol": 53.4, "G₀W₀": 69.0}, "dipole_to_add_per_unit_charge_for_the_conduction_band_in_HSE06_eV": [10.5, 10.5, 15.2, 0.0, 0.0, 0.0]}, "states": [{"charge": 1, "net_spin_μB": 2, "structure_in_HSE06": {"point_group_within_0.04_Å": "mm2", "in_words": "One Sc has 4 O at 2.00 to 2.07 Å and 2 O at 2.26 Å, and lies 0.27 Å from a site of Sn, which in the perfect crystal has 6 neighbours at a mean 2.06 Å. The largest moments, in μB, are 0.84 on O and 0.84 on O.", "nearest_atoms_Å": ["Sc 0.00 0.00 0.00", "O 0.77 -0.77 1.68", "O 0.77 -0.77 -1.68", "O 1.22 1.67 0.00", "O -1.65 -1.24 0.00", "O -1.12 1.12 -1.60", "O -1.12 1.12 1.60"]}, "Bader_charges_and_volumes_in_HSE06": "Sc +2.18 e and 8.3 Å³; the perfect host's O -1.32 e and 13.1 Å³; the perfect host's Sn +2.64 e and 9.8 Å³", "elastic_dipole_eV": {"HSE06": [5.4, 5.4, 6.1, 0.0, 0.0, -8.1], "DD-r²SCAN": [6.3, 6.3, 6.9, 0.0, 0.0, -9.0], "HSEsol": [5.1, 5.1, 5.9, 0.0, 0.0, -7.6]}, "relaxation_volume_Å3": {"HSE06": 4.3, "DD-r²SCAN": 4.5, "HSEsol": 3.8}, "relaxation_volume_with_the_Fermi_level_at_the_conduction_band_Å3": {"HSE06": 13.1, "DD-r²SCAN": 13.1, "HSEsol": 12.4}, "slopes_of_the_formation_energy": {"meV_per_%_of_biaxial_strain": {"(0 0 1)": {"HSE06": -66, "DD-r²SCAN": -77, "HSEsol": -61}}, "meV_per_%_of_strain_under_uniaxial_stress": {"[1 0 0]": {"HSE06": -14, "DD-r²SCAN": -15, "HSEsol": -12}}}}, {"charge": 0, "net_spin_μB": 1, "structure_in_HSE06": {"point_group_within_0.04_Å": "m", "in_words": "One Sc has 5 O at 2.01 to 2.10 Å and 1 O at 2.25 Å, and lies 0.15 Å from a site of Sn, which in the perfect crystal has 6 neighbours at a mean 2.06 Å. The largest moments, in μB, are 0.83 on O.", "nearest_atoms_Å": ["Sc 0.00 0.00 0.00", "O 0.87 -0.87 -1.59", "O -1.56 -1.37 0.10", "O 1.36 1.57 0.10", "O 0.85 -0.84 1.72", "O -1.01 1.01 -1.54", "O -1.03 1.03 1.71"]}, "Bader_charges_and_volumes_in_HSE06": "Sc +2.19 e and 8.3 Å³", "elastic_dipole_eV": {"HSE06": [4.1, 4.1, 4.2, -0.5, 0.5, -2.7], "DD-r²SCAN": [4.9, 4.9, 4.8, -0.5, 0.5, -3.3], "HSEsol": [4.0, 4.0, 3.9, -0.4, 0.4, -2.5]}, "relaxation_volume_Å3": {"HSE06": 3.2, "DD-r²SCAN": 3.4, "HSEsol": 2.9}, "slopes_of_the_formation_energy": {"meV_per_%_of_biaxial_strain": {"(0 0 1)": {"HSE06": -54, "DD-r²SCAN": -65, "HSEsol": -52}}, "meV_per_%_of_strain_under_uniaxial_stress": {"[1 0 0]": {"HSE06": -11, "DD-r²SCAN": -13, "HSEsol": -10}}}}, {"charge": -1, "net_spin_μB": 0, "structure_in_HSE06": {"point_group_within_0.1_Å": "mmm", "in_words": "One Sc has 6 O at 2.10 Å, and lies on a site of Sn, which in the perfect crystal has 6 neighbours at a mean 2.06 Å.", "nearest_atoms_Å": ["Sc 0.00 0.00 0.00", "O -1.48 -1.48 0.00", "O -0.93 0.94 1.63", "O 0.93 -0.94 -1.63", "O 1.48 1.48 0.00", "O 0.93 -0.94 1.63", "O -0.93 0.94 -1.63"]}, "Bader_charges_and_volumes_in_HSE06": "Sc +2.21 e and 8.2 Å³", "elastic_dipole_eV": {"HSE06": [3.2, 3.2, 2.9, 0.0, 0.0, 2.0], "DD-r²SCAN": [3.8, 3.8, 3.4, 0.0, 0.0, 2.0], "r²SCAN": [3.1, 3.1, 2.5, 0.0, 0.0, 2.0], "HSEsol": [3.2, 3.2, 2.7, 0.0, 0.0, 2.0]}, "relaxation_volume_Å3": {"HSE06": 2.4, "DD-r²SCAN": 2.6, "r²SCAN": 2.4, "HSEsol": 2.3}, "relaxation_volume_with_the_Fermi_level_at_the_conduction_band_Å3": {"HSE06": -6.4, "DD-r²SCAN": -6.0, "r²SCAN": -6.2, "HSEsol": -6.3}, "slopes_of_the_formation_energy": {"meV_per_%_of_biaxial_strain": {"(0 0 1)": {"HSE06": -43, "DD-r²SCAN": -53, "r²SCAN": -44, "HSEsol": -46}}, "meV_per_%_of_strain_under_uniaxial_stress": {"[1 0 0]": {"HSE06": -9, "DD-r²SCAN": -11, "r²SCAN": -9, "HSEsol": -9}}}}], "levels": [{"transition": "(+1/0)", "above_the_valence_band_eV": {"HSE06": 0.32, "DD-r²SCAN": 0.95, "HSEsol": 0.23}, "growth_of_its_distance_from_the_valence_band_meV_per_GPa": {"HSE06": -7, "DD-r²SCAN": -7, "HSEsol": -6}, "growth_of_its_distance_from_the_conduction_band_meV_per_GPa": {"HSE06": 62, "DD-r²SCAN": 60, "HSEsol": 59}}, {"transition": "(0/-1)", "above_the_valence_band_eV": {"HSE06": 0.58, "DD-r²SCAN": 1.21, "HSEsol": 0.5}, "growth_of_its_distance_from_the_valence_band_meV_per_GPa": {"HSE06": -5, "DD-r²SCAN": -5, "HSEsol": -4}, "growth_of_its_distance_from_the_conduction_band_meV_per_GPa": {"HSE06": 60, "DD-r²SCAN": 59, "HSEsol": 57}}], "agreement_of_the_methods": "Each of the defect's volumes and slopes has 3 to 4 methods. Of the 15 that aren't close to zero, they agree on every sign, and their range is a median 16% of the largest size. They agree on the order of the charges' volumes.", "series_in_HSE06": {"hydrostatic_pressure": {"volume_change_%": [-1.5, 0.0, 1.5], "pressure_GPa": [3.22, 0.0, -2.96], "band_gap_eV": [3.117, 2.944, 2.778], "charge_+1": {"change_in_formation_energy_meV": [81, 0, -84], "the_same_at_the_conduction_band_meV": [253, 0, -250], "mean_distance_from_Sc_to_its_4_nearest_O_Å": [2.022, 2.033, 2.044]}, "charge_0": {"change_in_formation_energy_meV": [61, 0, -62], "mean_distance_from_Sc_to_its_5_nearest_O_Å": [2.059, 2.071, 2.082]}, "charge_-1": {"change_in_formation_energy_meV": [48, 0, -48], "mean_distance_from_Sc_to_its_6_nearest_O_Å": [2.085, 2.097, 2.109]}, "(+1/0)_above_the_valence_band_eV": [0.3, 0.32, 0.341], "(0/-1)_above_the_valence_band_eV": [0.566, 0.579, 0.594]}, "biaxial_strain_on_(0 0 1)": {"strain_%": [-2.0, -1.0, 0.0, 1.0, 2.0], "stress_GPa": [-6.99, -3.38, 0.0, 3.14, 6.02], "volume_change_per_unit_strain": 1.32, "band_gap_eV": [3.184, 3.058, 2.944, 2.844, 2.76], "rise_of_the_valence_top_beyond_its_mean_slope_meV": [-8, -2, 0, -2, -9], "charge_+1": {"change_in_formation_energy_meV": [122, 64, 0, -69, -142], "the_same_at_the_conduction_band_meV": [361, 178, 0, -170, -327], "mean_distance_from_Sc_to_its_4_nearest_O_Å": [2.015, 2.024, 2.033, 2.043, 2.053]}, "charge_0": {"change_in_formation_energy_meV": [105, 53, 0, -54, -107], "mean_distance_from_Sc_to_its_5_nearest_O_Å": [2.054, 2.062, 2.071, 2.079, 2.088]}, "charge_-1": {"change_in_formation_energy_meV": [94, 46, 0, -43, -82], "mean_distance_from_Sc_to_its_6_nearest_O_Å": [2.081, 2.089, 2.097, 2.105, 2.113]}, "(+1/0)_above_the_valence_band_eV": [0.304, 0.309, 0.32, 0.335, 0.355], "(0/-1)_above_the_valence_band_eV": [0.569, 0.572, 0.579, 0.59, 0.605]}, "uniaxial_stress_along_[1 0 0]": {"strain_%": [-1.0, 0.0, 1.0], "stress_GPa": [-1.34, 0.0, 1.36], "volume_change_per_unit_strain": 0.27, "band_gap_eV": [2.968, 2.944, 2.923], "charge_+1": {"change_in_formation_energy_meV": [8, 0, -17], "the_same_at_the_conduction_band_meV": [32, 0, -39], "mean_distance_from_Sc_to_its_4_nearest_O_Å": [2.031, 2.033, 2.035]}, "charge_0": {"change_in_formation_energy_meV": [9, 0, -12], "mean_distance_from_Sc_to_its_5_nearest_O_Å": [2.069, 2.071, 2.073]}, "charge_-1": {"change_in_formation_energy_meV": [11, 0, -8], "mean_distance_from_Sc_to_its_6_nearest_O_Å": [2.095, 2.097, 2.099]}, "(+1/0)_above_the_valence_band_eV": [0.321, 0.32, 0.325], "(0/-1)_above_the_valence_band_eV": [0.581, 0.579, 0.584]}}, "run_times": ["HSE06 relaxation and search for lower states of the perfect supercell, in the DFT code (120 atoms): 27 s on one H200.", "HSE06 relaxation and search for lower states, in the DFT code, 3 runs (120 atoms): 24 to 32 s each on one H100.", "HSE06 relaxations and searches for lower states under strain of the perfect supercell, in the DFT code, 2 runs (120 atoms): 42 to 43 s each on one H200.", "HSE06 relaxations and searches for lower states under strain of the perfect supercell, in the DFT code (120 atoms): 67 s on one H100.", "HSE06 relaxations and searches for lower states under strain, in the DFT code, 3 runs (120 atoms): 134 to 185 s each on one H100.", "DD-r²SCAN relaxation and search for lower states of the perfect supercell, in the DFT code (120 atoms): 31 s on one H200.", "DD-r²SCAN relaxation and search for lower states, in the DFT code, 3 runs (120 atoms): 32 to 53 s each on one H100.", "r²SCAN relaxation and search for lower states of the perfect supercell, in the DFT code (120 atoms): 69 s on 8 vCPUs (AMD EPYC).", "r²SCAN relaxation and search for lower states, in the DFT code, 3 runs (120 atoms): 202 to 727 s each on 8 vCPUs (AMD EPYC 9755).", "HSEsol relaxation and search for lower states of the perfect supercell, in the DFT code (120 atoms): 30 s on one H200.", "HSEsol relaxation and search for lower states, in the DFT code, 3 runs (120 atoms): 40 to 43 s each on one H100."]}